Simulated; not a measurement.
{"material": "P6₃/mmc Ti₃Al(0001) on Fddd Ag₂SeO₄(001)", "family": "metals on semiconductors and insulators", "design": {"substrate": "Ag2SeO4", "film": "Ti3Al", "fit": 1}, "method": "One abrupt interface between two stoichiometric slabs in vacuum, at 0 K, with the film strained to the substrate. Indices are on the axes of each space group's standard setting. Each crystal was relaxed beforehand in r²SCAN+rVV10 in VASP. The learned potential PET-MAD ranked its faces and endings, and with D3 chose the arrangement, and but for magnetic metals and some other magnets set the film's thinning and inner displacements and each slab's far face, which DFT holds as they are. r²SCAN+rVV10 in our DFT code (PAW, 480 eV, dipole correction) relaxed up to 6 Å on each side of the interface, and the same atoms of each slab alone, for up to three pairs of endings. The values are those of the pair with the highest work of separation less the cost of its two cuts, which is the potential's less what the bare slabs gain in DFT. Band edges are those of the unstrained bulk crystals in HSE06, plus any spin–orbit shift from r²SCAN in VASP, lined up by the atoms' potentials in each slab's middle, and followed to the interface along any field there.", "check_against_measurements": {"summary": "The barriers were compared with published measurements on 249 pairs, whatever face was measured and with a pair's two barriers related by its measured gap, and were 0.45 eV off for electrons and 0.53 for holes (root mean square), with the largest misses on wide gaps. Their differences between two substrates under one metal beat predicting none, though for electrons only narrowly without the gaps of over 5 eV, but those between two metals on one substrate didn't: they were 0.44 eV off against 0.38, though 70% of those measured at 0.2 eV or more had the right sign. The works were compared with those of 62 pairs, mostly from liquid drops on ceramics or glass and then raised by 28% (the median by which the solid metals' calculated surface energies exceed their liquids' measured surface tensions), and were 0.76 J/m² too high on average, most of all on nitrides, SiC and diamond, and their differences were worse than predicting none (1.04 against 0.54 J/m²). The dipole is unchecked. Where two metals' barriers were calculated to differ by 0.65 eV or more, the measured difference was typically a third of that, so a ranking of metals is the calculation's, and may not hold in real contacts. The 25 electron barriers that were calculated at 0.6 eV or less, with 1.5 eV or more for holes, were 0.5 eV too low on average. About a fifth of the library was added after this comparison: most of its magnets, ordered alloys and semimetals, every crystal of over 24 atoms, and those with Pr, Nd or a noble gas. Eleven electron barriers with those metals, seven of them Cr's, were then 0.77 eV off, or 0.43 without Cr on BN, which was 2.2 eV too low. Three more were stopped unfinished.", "properties": {"electron barrier": {"bar": "missed, with an error in a change of substrate of 0.63 eV, against a bar of 0.40 and 1.31 for predicting no change", "least_change_taken_as_resolved": "0.65 eV"}, "hole barrier": {"bar": "missed, with an error in a change of substrate of 0.80 eV, against a bar of 0.40 and 1.71 for predicting no change", "least_change_taken_as_resolved": "0.8 eV"}}, "failed": {"a barrier's change between two metals on one substrate": "an error of 0.44 eV, against a bar of 0.40 and 0.38 for predicting no change", "work of separation": "an error in a change of 1.04 J/m², against a bar of 0.45 and 0.54 for predicting no change"}}, "known_limit": "Against measurements of liquid metals on crystals with a gap, this method's works of separation did worse than predicting no change. They are those of ideal, clean faces, and can be many times the measured ones, above all on diamond, SiC and nitrides. Our DFT code often warns that a k-mesh, which is shifted off Γ, lacks the crystal's symmetry. For 107 bulk crystals with that warning, the HSE06 gaps were within 0.1 eV of VASP's. Its effect on the slabs is untested.", "warnings": ["Nothing tests how far the two crystals would react in time, or whether this interface could be grown. Other faces, endings or oxygen contents can give very different values."], "caution": "Some of these results are doubtful; see the notes after them.", "substrate": {"formula": "Ag2SeO4", "space_group": "Fddd", "lattice_lengths_A": [5.957, 10.39, 12.924], "face": "(001)", "cells_in_the_ending": 1, "outer_planes_before_relaxing": "O₂, Ag₂Se at 1.0 Å, O₂ at 1.9 Å", "on_the_relaxed_bare_face": "each element's outermost atom lies at a depth of 0.0 Å for O, 0.8 Å for Se and 0.8 Å for Ag", "hse06_gap_eV": 2.03, "r2scan_rvv10_gap_without_spin_orbit_coupling_eV": 0.72, "spin_orbit_coupling_included": true, "bare_ionisation_energy_eV": 7.17, "bare_electron_affinity_eV": 5.14}, "film": {"formula": "Ti3Al", "space_group": "P6_3/mmc", "lattice_lengths_A": [5.74, 5.74, 4.624], "face": "(0001)", "cells_in_the_ending": 1, "outer_planes_before_relaxing": "Ti₃Al, Ti₃Al at 2.3 Å", "on_the_relaxed_bare_face": "each element's outermost atom lies at a depth of 0.0 Å for Al and 0.2 Å for Ti", "note": "The lattice lengths are the unstrained crystal's, and the bare levels the strained film's.", "bare_work_function_eV": 4.13}, "fit": "1 cell of Ti₃Al(0001) on 1 of Ag₂SeO₄(001), with [2-1-10] along [100], in 30.9 Å² and 69 atoms; the film is strained by +4.5% and +3.8% in the plane and −2.3% along its normal", "values": {"electron_barrier_eV": -0.01, "hole_barrier_eV": 2.04, "work_of_separation_J_per_m2": 6.42, "shortest_distance_across_A": 1.82, "interface_dipole_eV": -1.0}, "standard_errors": {"electron_barrier_eV": 0.2, "hole_barrier_eV": 0.2, "interface_dipole_eV": 0.2}, "definitions": {"electron_barrier_eV": "The substrate's conduction edge less the Fermi level.", "hole_barrier_eV": "The Fermi level less the substrate's valence edge.", "work_of_separation_J_per_m2": "The energy to part the interface into two relaxed slabs, with the film still strained.", "shortest_distance_across_A": "The shortest distance between an atom of the substrate and one of the film.", "interface_dipole_eV": "How far joining raises the film's levels against the substrate's, from where a common vacuum level puts them.", "standard_errors": "Rough allowances for tied endings, a field in a slab, charge in r²SCAN's bands or a semimetal's gap on the k-mesh. They aren't statistical, and leave out the method's own error."}, "search": ["the learned potential PET-MAD, with D3's dispersion, relaxed 32 placings, and has a work of separation of 6.33 J/m² for this one", "Ag₂SeO₄ ends, before relaxing and in one cell of its face, in O₂, Ag₂Se at 1.0 Å, O₂ at 1.9 Å", "Ti₃Al ends, before relaxing and in one cell of its face, in Ti₃Al, Ti₃Al at 2.3 Å"], "other_endings": [], "bonding": "shortest distance across 1.82 Å (Ti–O, the film's atom first); contacts within 1.17 times their covalent radii and 0.7 Å of both atoms' shortest: Ti–O 22.6 per nm² at 1.82–2.09 Å, Al–Ag 3.2 per nm² at 2.65 Å", "structure": {"cell_A": [[5.957, 0.0, 0.0], [-2.979, 5.195, 0.0], [0.0, 0.0, 46.08]], "symbols": "O O Ag Ag Se O O O O Ag Ag Se O O O O Ag Ag Se O O O O Ag Ag Se O O O O Ag Ag Se O O O O Ag Ag Se O O O O Ag Ag Se O O Ti Ti Ti Al Ti Ti Ti Al Ti Ti Ti Al Ti Ti Ti Al Ti Ti Ti Al", "substrate_atoms": 49, "positions_from_the_learned_potential_A": [[2.04, 4.18, 7.06], [0.94, 1.03, 7.06], [0.07, 3.35, 8.05], [2.9, 1.87, 8.06], [-0.0, 0.01, 7.96], [4.98, 0.99, 8.9], [-2.0, 4.22, 8.9], [2.43, 1.61, 10.39], [0.54, 3.59, 10.39], [-1.54, 4.46, 11.25], [4.52, 0.74, 11.25], [1.49, 2.6, 11.32], [2.43, 3.59, 12.27], [0.55, 1.6, 12.27], [-0.94, 4.2, 13.59], [3.91, 0.99, 13.59], [2.98, 3.3, 14.54], [0.0, 1.89, 14.54], [2.98, 0.0, 14.54], [2.04, 0.99, 15.5], [0.94, 4.2, 15.5], [-0.55, 1.6, 16.82], [3.53, 3.59, 16.82], [1.49, 4.49, 17.77], [1.49, 0.7, 17.77], [-1.49, 2.6, 17.77], [-0.55, 3.59, 18.73], [3.53, 1.6, 18.73], [2.04, 4.2, 20.05], [0.94, 0.99, 20.05], [-0.0, 3.3, 21.0], [2.98, 1.89, 21.0], [0.0, 0.0, 21.0], [5.02, 0.99, 21.96], [-2.04, 4.2, 21.96], [2.43, 1.6, 23.28], [0.55, 3.59, 23.28], [-1.63, 4.38, 24.15], [4.34, 0.65, 24.25], [1.42, 2.54, 24.22], [2.3, 3.48, 25.28], [0.44, 1.49, 25.07], [-0.73, 4.2, 26.21], [4.24, 0.2, 27.69], [2.67, 3.23, 27.55], [-0.8, 2.13, 26.98], [2.5, 0.38, 27.24], [0.18, 0.6, 29.18], [0.08, 3.66, 29.02], [0.1, 2.03, 38.91], [-1.5, 4.83, 38.91], [1.69, 4.82, 38.9], [3.07, 2.17, 39.02], [3.08, 0.49, 36.76], [1.61, 3.03, 36.76], [-1.41, 3.03, 36.76], [0.1, 0.44, 36.68], [0.11, 2.12, 34.47], [-1.42, 4.78, 34.47], [1.61, 4.79, 34.47], [3.08, 2.17, 34.47], [3.07, 0.52, 32.1], [1.63, 3.11, 32.24], [-1.4, 3.08, 32.24], [0.1, 0.44, 32.28], [0.14, 2.2, 30.11], [-1.36, 4.7, 29.74], [1.56, 4.77, 29.63], [3.08, 2.28, 30.02]], "relaxed_positions_A": [[2.04, 4.18, 7.06], [0.94, 1.03, 7.06], [0.07, 3.35, 8.05], [2.9, 1.87, 8.06], [-0.0, 0.01, 7.96], [4.98, 0.99, 8.9], [-2.0, 4.22, 8.9], [2.43, 1.61, 10.39], [0.54, 3.59, 10.39], [-1.54, 4.46, 11.25], [4.52, 0.74, 11.25], [1.49, 2.6, 11.32], [2.43, 3.59, 12.27], [0.55, 1.6, 12.27], [-0.94, 4.2, 13.59], [3.91, 0.99, 13.59], [2.98, 3.3, 14.54], [0.0, 1.89, 14.54], [2.98, 0.0, 14.54], [2.04, 0.99, 15.5], [0.94, 4.2, 15.5], [-0.55, 1.6, 16.82], [3.53, 3.59, 16.82], [1.49, 4.49, 17.77], [1.49, 0.7, 17.77], [-1.49, 2.6, 17.77], [-0.55, 3.59, 18.73], [3.53, 1.6, 18.73], [2.04, 4.2, 20.05], [0.94, 0.99, 20.05], [0.0, 3.3, 21.0], [2.98, 1.89, 21.0], [0.0, 0.0, 21.0], [5.02, 0.99, 21.96], [-2.04, 4.2, 21.96], [2.43, 1.6, 23.28], [0.55, 3.59, 23.28], [-1.65, 4.35, 24.16], [4.31, 0.62, 24.28], [1.41, 2.53, 24.22], [2.29, 3.46, 25.29], [0.42, 1.48, 25.04], [-0.76, 4.18, 26.22], [4.22, 0.16, 27.63], [2.68, 3.19, 27.59], [-0.79, 2.09, 26.98], [2.47, 0.37, 27.25], [0.14, 0.6, 29.16], [0.06, 3.67, 29.0], [0.07, 2.05, 38.92], [-1.53, 4.85, 38.92], [1.66, 4.85, 38.92], [3.04, 2.19, 39.03], [3.05, 0.51, 36.77], [1.58, 3.06, 36.77], [-1.44, 3.05, 36.77], [0.07, 0.47, 36.69], [0.08, 2.15, 34.48], [-1.45, 4.8, 34.48], [1.58, 4.81, 34.48], [3.05, 2.2, 34.48], [3.03, 0.52, 32.13], [1.59, 3.13, 32.23], [-1.45, 3.12, 32.22], [0.07, 0.45, 32.27], [0.13, 2.21, 30.09], [-1.38, 4.7, 29.73], [1.55, 4.76, 29.61], [3.04, 2.31, 30.06]], "largest_force_eV_per_A": 0.024}, "notes_on_the_results": {"warnings": ["The Fermi level has reached r²SCAN's own conduction band, whose carriers hold it back, so the barriers are less sure. The edges are read just behind the relaxed atoms.", "A negative barrier's size isn't reliable, since the edges were corrected after the charge had settled, and the k-mesh misses the band's extremum. It means that there is little or no barrier, and that the other is about the gap.", "The joined cell has rearranged, moving an atom of O in Ag₂SeO₄ by 2.1 Å, and another search could end elsewhere.", "The crystals have begun to react or mix, and the values include that. These atoms have lost at least half of their shortest bonds to their own crystal, and are bonded to the other: 1 Se of Ag₂SeO₄ (from O to Ti) and 2 O of Ag₂SeO₄ (from Se to Ti).", "Alone, the slab of Ag₂SeO₄ has rearranged, moving an atom of O by 1.8 Å. Its bare levels are that slab's, and the work is measured against it."]}, "run_times": ["structure search with the learned potential PET-MAD and D3 (69 atoms): 283 s on 16 vCPUs (AMD EPYC).", "r²SCAN+rVV10 potentials and edges of a bulk crystal in our DFT code (14 atoms): 7 s on 16 vCPUs (AMD EPYC).", "HSE06 band edges of a bulk crystal in our DFT code (14 atoms): 20 s on 16 vCPUs (AMD EPYC).", "r²SCAN+rVV10 relaxation of a slab in our DFT code, 3 runs (20 to 69 atoms): 38 to 460 s each on 16 vCPUs (Intel Xeon).", "r²SCAN+rVV10 single point of a slab in our DFT code, 3 runs (20 to 69 atoms): 34 to 275 s each on 16 vCPUs (Intel Xeon)."]}